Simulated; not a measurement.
{"material": "Pnma SrCaSn(101) on I4/mmm Ca₄Sb₂O(001)", "family": "junctions of semiconductors and insulators", "design": {"substrate": "Ca4Sb2O", "film": "SrCaSn", "fit": 1}, "method": "One abrupt interface between two stoichiometric slabs in vacuum, at 0 K, with the film strained to the substrate. Indices are on the axes of each space group's standard setting. Each crystal was relaxed beforehand in r²SCAN+rVV10 in VASP. The learned potential PET-MAD ranked its faces and endings, and with D3 chose the arrangement, and but for magnetic metals and some other magnets set the film's thinning and inner displacements and each slab's far face, which DFT holds as they are. r²SCAN+rVV10 in our DFT code (PAW, 480 eV, dipole correction) relaxed up to 6 Å on each side of the interface, and the same atoms of each slab alone, for up to three pairs of endings. The values are those of the pair with the highest work of separation less the cost of its two cuts, which is the potential's less what the bare slabs gain in DFT. Band edges are those of the unstrained bulk crystals in HSE06, plus any spin–orbit shift from r²SCAN in VASP, lined up by the atoms' potentials in each slab's middle, and followed to the interface along any field there.", "check_against_measurements": {"summary": "The valence offsets were compared with published measurements on 103 pairs, whatever face was measured, and the conduction offsets on 40, many of them derived from measured gaps. They were 0.91 and 0.93 eV off (root mean square). Half of the valence offsets were within 0.38 eV, but 19 missed by over 1 eV, and the worst by 3.9 eV. Sorted afterwards, those with a face that is said to be made neutral by a partly filled plane, or with a warning of a field, did no better than predicting no change, and those with a gap of over 6 eV were about 1.2 eV off. The work and the dipole are unchecked. About a fifth of the library was added after this comparison: most of its magnets, ordered alloys and semimetals, every crystal of over 24 atoms, and those with Pr, Nd or a noble gas.", "properties": {"valence offset": {"bar": "missed, with a mean error in a change of 0.92 eV, against a bar of 0.35 and 1.76 for predicting no change", "least_change_taken_as_resolved": "0.95 eV"}, "conduction offset": {"bar": "missed, with a mean error in a change of 0.70 eV, against a bar of 0.35 and 1.42 for predicting no change", "least_change_taken_as_resolved": "0.95 eV"}}}, "known_limit": "Our DFT code often warns that a k-mesh, which is shifted off Γ, lacks the crystal's symmetry. For 107 bulk crystals with that warning, the HSE06 gaps were within 0.1 eV of VASP's. Its effect on the slabs is untested.", "warnings": ["Nothing tests how far the two crystals would react in time, or whether this interface could be grown. Other faces, endings or oxygen contents can give very different values."], "caution": "Some of these results are doubtful; see the notes after them.", "substrate": {"formula": "Ca4Sb2O", "space_group": "I4/mmm", "lattice_lengths_A": [4.679, 4.679, 16.253], "face": "(001)", "cells_in_the_ending": 1, "outer_planes_before_relaxing": "Ca, Sb at 0.4 Å, Ca₂O at 2.7 Å", "on_the_relaxed_bare_face": "each element's outermost atom lies at a depth of 0.0 Å for Ca, 0.2 Å for Sb and 2.5 Å for O", "hse06_gap_eV": 1.36, "r2scan_rvv10_gap_without_spin_orbit_coupling_eV": 1.24, "spin_orbit_coupling_included": true, "bare_ionisation_energy_eV": 4.02, "bare_electron_affinity_eV": 2.66}, "film": {"formula": "SrCaSn", "space_group": "Pnma", "lattice_lengths_A": [8.417, 5.141, 9.607], "face": "(101)", "cells_in_the_ending": 1, "outer_planes_before_relaxing": "SrSn, Sr at 0.3 Å, Ca at 0.8 Å, Sn at 1.4 Å", "on_the_relaxed_bare_face": "each element's outermost atom lies at a depth of 0.0 Å for Sr, 0.4 Å for Sn and 1.0 Å for Ca", "note": "The lattice lengths are the unstrained crystal's, and the bare levels the strained film's.", "hse06_gap_eV": 0.62, "r2scan_rvv10_gap_without_spin_orbit_coupling_eV": 0.57, "spin_orbit_coupling_included": true, "bare_ionisation_energy_eV": 3.07, "bare_electron_affinity_eV": 2.45}, "fit": "2 cells of SrCaSn(101) on 6 of Ca₄Sb₂O(001), with [010] along [2-10], in 131.4 Å² and 222 atoms; the film is strained by +4.5% and −4.3% in the plane and +0.0% along its normal", "values": {"valence_offset_eV": 0.5, "conduction_offset_eV": -0.25, "work_of_separation_J_per_m2": 0.73, "shortest_distance_across_A": 3.24, "interface_dipole_eV": -0.46, "alignment": "straddling (type I), with the lower conduction edge in SrCaSn and the higher valence edge in SrCaSn"}, "standard_errors": {}, "definitions": {"valence_offset_eV": "The film's valence edge less the substrate's.", "conduction_offset_eV": "The film's conduction edge less the substrate's.", "work_of_separation_J_per_m2": "The energy to part the interface into two relaxed slabs, with the film still strained.", "shortest_distance_across_A": "The shortest distance between an atom of the substrate and one of the film.", "interface_dipole_eV": "How far joining raises the film's levels against the substrate's, from where a common vacuum level puts them."}, "search": ["the learned potential PET-MAD, with D3's dispersion, relaxed 32 placings, and has a work of separation of 0.87 J/m² for this one", "Ca₄Sb₂O ends, before relaxing and in one cell of its face, in Ca, Sb at 0.4 Å, Ca₂O at 2.7 Å", "SrCaSn ends, before relaxing and in one cell of its face, in SrSn, Sr at 0.3 Å, Ca at 0.8 Å, Sn at 1.4 Å"], "other_endings": [], "bonding": "shortest distance across 3.24 Å (Sn–Ca, the film's atom first); contacts within 1.17 times their covalent radii and 0.7 Å of both atoms' shortest: Sn–Ca 3.0 per nm² at 3.24–3.61 Å, Sr–Sb 3.0 per nm² at 3.26–3.61 Å, Ca–Sb 1.5 per nm² at 3.30–3.56 Å, Sr–Ca 3.8 per nm² at 3.65–3.92 Å, Ca–Ca 2.3 per nm² at 3.67–3.98 Å", "structure": {"cell_A": [[4.679, 9.358, 0.0], [-9.358, 9.358, 0.0], [0.0, 0.0, 60.48]], "symbols": "Ca Sb Ca Ca O Sb Ca Ca Sb Ca Ca O Sb Ca Ca Sb Ca Ca O Sb Ca Ca Sb Ca Ca O Sb Ca Ca Sb Ca Ca O Sb Ca Ca Sb Ca Ca O Sb Ca Ca Sb Ca Ca O Sb Ca Ca Sb Ca Ca O Sb Ca Ca Sb Ca Ca O Sb Ca Ca Sb Ca Ca O Sb Ca Ca Sb Ca Ca O Sb Ca Ca Sb Ca Ca O Sb Ca Ca Sb Ca Ca O Sb Ca Ca Sb Ca Ca O Sb Ca Ca Sb Ca Ca O Sb Ca Ca Sb Ca Ca O Sb Ca Ca Sb Ca Ca O Sb Ca Ca Sb Ca Ca O Sb Ca Sn Sr Sr Ca Sn Ca Ca Sn Ca Sr Sr Sn Sn Sr Sr Ca Sn Ca Ca Sn Ca Sr Sr Sn Sn Sr Sr Ca Sn Ca Ca Sn Ca Sr Sr Sn Sn Sr Sr Ca Sn Ca Ca Sn Ca Sr Sr Sn Sn Sr Sr Ca Sn Ca Ca Sn Ca Sr Sr Sn Sn Sr Sr Ca Sn Ca Ca Sn Ca Sr Sr Sn Sn Sr Sr Ca Sn Ca Ca Sn Ca Sr Sr Sn Sn Sr Sr Ca Sn Ca Ca Sn Ca Sr Sr Sn", "substrate_atoms": 126, "positions_from_the_learned_potential_A": [[0.0, 14.04, 6.63], [-2.34, 7.02, 6.87], [-2.34, 9.35, 9.16], [0.0, 7.02, 9.16], [-0.0, 9.36, 9.1], [-2.34, 7.02, 11.43], [-0.0, 9.36, 11.85], [-2.34, 7.02, 14.6], [-0.0, 9.36, 15.02], [-0.0, 7.02, 17.29], [-2.34, 9.36, 17.29], [-2.34, 7.02, 17.29], [-0.0, 9.36, 19.55], [-2.34, 7.02, 19.97], [-4.68, 4.68, 22.73], [-2.34, 7.02, 23.15], [-2.33, 4.69, 25.39], [-4.67, 7.05, 25.35], [-4.69, 4.71, 25.45], [-2.24, 7.0, 27.55], [0.04, 9.48, 27.98], [-4.68, 9.36, 6.63], [-2.34, 11.7, 6.87], [-2.34, 14.03, 9.16], [0.0, 11.7, 9.16], [-0.0, 14.04, 9.1], [-2.34, 11.7, 11.43], [-0.0, 14.04, 11.85], [-2.34, 11.7, 14.6], [-0.0, 14.04, 15.02], [-0.0, 11.7, 17.29], [-2.34, 14.04, 17.29], [-2.34, 11.7, 17.29], [-0.0, 14.04, 19.55], [-2.34, 11.7, 19.97], [-4.68, 9.36, 22.73], [-2.34, 11.7, 23.15], [-2.35, 9.35, 25.38], [-4.69, 11.62, 25.44], [-4.68, 9.35, 25.18], [-2.38, 11.73, 27.72], [-4.75, 4.87, 28.02], [-4.68, 14.04, 6.63], [-2.34, 16.38, 6.87], [-7.02, 9.35, 9.16], [-4.68, 7.02, 9.16], [-4.68, 9.36, 9.1], [-2.34, 16.38, 11.43], [-4.68, 9.36, 11.85], [-7.02, 7.02, 14.6], [-4.68, 9.36, 15.02], [-4.68, 7.02, 17.29], [-7.02, 9.36, 17.29], [-2.34, 16.38, 17.29], [-4.68, 9.36, 19.55], [-2.34, 16.38, 19.97], [-4.68, 14.04, 22.73], [-2.34, 16.38, 23.15], [-2.33, 14.06, 25.35], [-4.69, 16.39, 25.34], [-4.69, 14.01, 25.5], [-2.42, 16.42, 27.63], [-4.45, 8.98, 28.57], [-4.68, 18.72, 6.63], [-7.02, 11.7, 6.87], [-7.02, 14.03, 9.16], [-4.68, 11.7, 9.16], [-4.68, 14.04, 9.1], [-7.02, 11.7, 11.43], [-4.68, 14.04, 11.85], [-7.02, 11.7, 14.6], [-4.68, 14.04, 15.02], [-4.68, 11.7, 17.29], [2.34, 4.68, 17.29], [-7.02, 11.7, 17.29], [-4.68, 14.04, 19.55], [-7.02, 11.7, 19.97], [-9.36, 9.36, 22.73], [-7.02, 11.7, 23.15], [-6.99, 9.36, 25.45], [0.01, 2.33, 25.41], [4.65, 9.36, 25.5], [-6.97, 11.58, 27.96], [-4.63, 14.1, 27.82], [0.0, 4.68, 6.63], [2.34, 7.02, 6.87], [2.34, 9.35, 9.16], [-4.68, 16.38, 9.16], [-4.68, 18.71, 9.1], [2.34, 7.02, 11.43], [4.68, 9.36, 11.85], [2.34, 7.02, 14.6], [4.68, 9.36, 15.02], [-4.68, 16.38, 17.29], [2.34, 9.36, 17.29], [2.34, 7.02, 17.29], [4.68, 9.36, 19.55], [2.34, 7.02, 19.97], [0.0, 4.68, 22.73], [2.34, 7.02, 23.15], [-7.03, 14.01, 25.39], [0.02, 7.01, 25.4], [0.03, 4.64, 25.46], [2.29, 6.96, 27.71], [4.49, 9.27, 27.94], [0.0, 9.36, 6.63], [2.34, 11.7, 6.87], [-2.34, 4.68, 9.16], [0.0, 2.34, 9.16], [-0.0, 4.68, 9.1], [2.34, 11.7, 11.43], [-0.0, 4.68, 11.85], [-2.34, 2.34, 14.6], [-0.0, 4.68, 15.02], [-0.0, 2.34, 17.29], [-2.34, 4.68, 17.29], [2.34, 11.7, 17.29], [-0.0, 4.68, 19.55], [2.34, 11.7, 19.97], [0.0, 9.36, 22.73], [2.34, 11.7, 23.15], [2.31, 9.37, 25.35], [0.0, 11.73, 25.4], [0.01, 9.39, 25.47], [-2.33, 2.38, 27.63], [0.06, 4.6, 28.09], [-0.88, 2.1, 53.43], [-1.77, 5.41, 53.85], [-7.25, 10.16, 53.25], [-5.62, 6.6, 52.93], [-3.08, 8.27, 52.38], [3.35, 8.78, 51.94], [-0.34, 7.46, 50.99], [-3.2, 17.05, 50.84], [-5.13, 9.34, 50.17], [-3.84, 6.04, 49.62], [0.52, 1.43, 49.4], [-0.73, 4.75, 49.27], [-3.62, 8.79, 47.37], [-7.29, 7.39, 47.35], [-0.47, 7.47, 47.09], [3.17, 8.81, 46.61], [-8.11, 10.45, 46.02], [-4.04, 6.11, 45.7], [-5.38, 9.43, 44.71], [-1.31, 5.09, 44.39], [-0.89, 2.05, 43.8], [-4.27, 17.43, 43.32], [-2.13, 8.14, 43.06], [-5.8, 6.74, 43.04], [0.66, 1.46, 41.04], [-0.67, 4.75, 41.02], [-5.55, 9.5, 40.76], [-4.25, 6.16, 40.28], [-1.49, 7.8, 39.69], [-4.44, 17.5, 39.37], [-1.1, 2.11, 38.38], [-6.39, 7.12, 38.06], [-3.63, 8.76, 37.47], [-2.33, 5.42, 36.99], [-7.21, 10.17, 36.73], [3.16, 8.78, 36.71], [-1.98, 8.25, 34.77], [-5.84, 6.68, 34.64], [-1.21, 2.14, 34.44], [-4.7, 17.56, 33.93], [-6.72, 9.91, 33.33], [-2.49, 5.49, 33.36], [-3.97, 8.85, 32.36], [2.77, 9.32, 31.69], [0.66, 1.68, 30.98], [-2.74, 16.75, 30.9], [-1.22, 7.29, 30.6], [-4.41, 6.2, 30.97], [1.46, 6.78, 53.43], [0.57, 10.09, 53.85], [-4.91, 14.84, 53.25], [-3.28, 11.27, 52.93], [-0.74, 12.95, 52.38], [1.01, 4.1, 51.94], [-2.68, 2.79, 50.99], [-5.54, 12.37, 50.84], [-2.79, 14.01, 50.17], [-1.51, 10.72, 49.62], [2.86, 6.11, 49.4], [1.61, 9.43, 49.27], [-1.28, 13.47, 47.37], [-4.95, 12.07, 47.35], [1.87, 12.15, 47.09], [0.83, 4.13, 46.61], [-5.77, 15.13, 46.02], [-1.7, 10.78, 45.7], [-3.04, 14.11, 44.71], [1.03, 9.76, 44.39], [1.45, 6.73, 43.8], [-6.61, 12.75, 43.32], [0.21, 12.82, 43.06], [-3.46, 11.42, 43.04], [3.0, 6.14, 41.04], [1.67, 9.42, 41.02], [-3.21, 14.18, 40.76], [-1.91, 10.84, 40.28], [0.85, 12.48, 39.69], [-6.78, 12.82, 39.37], [1.24, 6.79, 38.38], [-4.05, 11.8, 38.06], [-1.3, 13.44, 37.47], [0.01, 10.1, 36.99], [-4.87, 14.85, 36.73], [0.82, 4.1, 36.71], [0.22, 12.76, 34.73], [-3.33, 11.52, 34.75], [1.14, 6.87, 34.42], [-7.05, 12.93, 33.97], [-4.38, 14.53, 33.18], [-0.03, 10.1, 32.98], [-1.6, 13.4, 32.05], [0.19, 4.58, 31.77], [2.68, 6.36, 30.88], [-5.17, 12.06, 30.92], [-2.87, 3.03, 30.75], [-2.06, 10.62, 30.5]], "relaxed_positions_A": [[0.0, 14.04, 6.63], [-2.34, 7.02, 6.87], [-2.34, 9.35, 9.16], [0.0, 7.02, 9.16], [-0.0, 9.36, 9.1], [-2.34, 7.02, 11.43], [0.0, 9.36, 11.85], [-2.34, 7.02, 14.6], [0.0, 9.36, 15.02], [0.0, 7.02, 17.29], [-2.34, 9.36, 17.29], [-2.34, 7.02, 17.29], [0.0, 9.36, 19.55], [-2.34, 7.02, 19.97], [-4.68, 4.68, 22.73], [-2.34, 7.02, 23.15], [-2.33, 4.69, 25.39], [-4.67, 7.06, 25.37], [-4.69, 4.72, 25.36], [-2.25, 6.99, 27.56], [0.02, 9.53, 28.05], [-4.68, 9.36, 6.63], [-2.34, 11.7, 6.87], [-2.34, 14.03, 9.16], [0.0, 11.7, 9.16], [-0.0, 14.04, 9.1], [-2.34, 11.7, 11.43], [0.0, 14.04, 11.85], [-2.34, 11.7, 14.6], [0.0, 14.04, 15.02], [0.0, 11.7, 17.29], [-2.34, 14.04, 17.29], [-2.34, 11.7, 17.29], [0.0, 14.04, 19.55], [-2.34, 11.7, 19.97], [-4.68, 9.36, 22.73], [-2.34, 11.7, 23.15], [-2.35, 9.37, 25.38], [-4.68, 11.63, 25.45], [-4.68, 9.35, 25.13], [-2.38, 11.74, 27.62], [-4.79, 4.84, 28.11], [-4.68, 14.04, 6.63], [-2.34, 16.38, 6.87], [-7.02, 9.35, 9.16], [-4.68, 7.02, 9.16], [-4.68, 9.36, 9.1], [-2.34, 16.38, 11.43], [-4.68, 9.36, 11.85], [-7.02, 7.02, 14.6], [-4.68, 9.36, 15.02], [-4.68, 7.02, 17.29], [-7.02, 9.36, 17.29], [-2.34, 16.38, 17.29], [-4.68, 9.36, 19.55], [-2.34, 16.38, 19.97], [-4.68, 14.04, 22.73], [-2.34, 16.38, 23.15], [-2.33, 14.05, 25.35], [-4.7, 16.4, 25.35], [-4.7, 14.04, 25.46], [-2.4, 16.43, 27.64], [-4.4, 9.0, 28.65], [-4.68, 18.72, 6.63], [-7.02, 11.7, 6.87], [-7.02, 14.03, 9.16], [-4.68, 11.7, 9.16], [-4.68, 14.04, 9.1], [-7.02, 11.7, 11.43], [-4.68, 14.04, 11.85], [-7.02, 11.7, 14.6], [-4.68, 14.04, 15.02], [-4.68, 11.7, 17.29], [2.34, 4.68, 17.29], [-7.02, 11.7, 17.29], [-4.68, 14.04, 19.55], [-7.02, 11.7, 19.97], [-9.36, 9.36, 22.73], [-7.02, 11.7, 23.15], [-6.99, 9.36, 25.46], [0.0, 2.34, 25.42], [4.65, 9.36, 25.5], [-6.99, 11.58, 27.95], [-4.62, 14.11, 27.84], [0.0, 4.68, 6.63], [2.34, 7.02, 6.87], [2.34, 9.35, 9.16], [-4.68, 16.38, 9.16], [-4.68, 18.71, 9.1], [2.34, 7.02, 11.43], [4.68, 9.36, 11.85], [2.34, 7.02, 14.6], [4.68, 9.36, 15.02], [-4.68, 16.38, 17.29], [2.34, 9.36, 17.29], [2.34, 7.02, 17.29], [4.68, 9.36, 19.55], [2.34, 7.02, 19.97], [0.0, 4.68, 22.73], [2.34, 7.02, 23.15], [-7.04, 14.02, 25.4], [0.01, 7.01, 25.41], [0.02, 4.65, 25.36], [2.28, 6.97, 27.71], [4.47, 9.27, 27.96], [0.0, 9.36, 6.63], [2.34, 11.7, 6.87], [-2.34, 4.68, 9.16], [0.0, 2.34, 9.16], [-0.0, 4.68, 9.1], [2.34, 11.7, 11.43], [0.0, 4.68, 11.85], [-2.34, 2.34, 14.6], [0.0, 4.68, 15.02], [0.0, 2.34, 17.29], [-2.34, 4.68, 17.29], [2.34, 11.7, 17.29], [0.0, 4.68, 19.55], [2.34, 11.7, 19.97], [0.0, 9.36, 22.73], [2.34, 11.7, 23.15], [2.3, 9.38, 25.37], [-0.03, 11.74, 25.39], [0.0, 9.39, 25.42], [-2.35, 2.39, 27.63], [0.07, 4.59, 28.2], [-0.83, 2.06, 53.53], [-1.72, 5.37, 53.95], [-7.2, 10.12, 53.34], [-5.56, 6.56, 53.03], [-3.03, 8.24, 52.48], [3.4, 8.74, 52.04], [-0.28, 7.42, 51.08], [-3.15, 17.01, 50.94], [-5.08, 9.3, 50.26], [-3.79, 6.0, 49.72], [0.57, 1.39, 49.5], [-0.68, 4.71, 49.37], [-3.57, 8.75, 47.47], [-7.24, 7.35, 47.45], [-0.41, 7.43, 47.18], [3.22, 8.77, 46.71], [-8.06, 10.41, 46.12], [-3.99, 6.07, 45.8], [-5.33, 9.39, 44.81], [-1.26, 5.05, 44.49], [-0.84, 2.01, 43.9], [-4.22, 17.39, 43.42], [-2.08, 8.1, 43.16], [-5.75, 6.7, 43.13], [0.71, 1.42, 41.14], [-0.62, 4.71, 41.12], [-5.49, 9.46, 40.85], [-4.2, 6.12, 40.38], [-1.44, 7.76, 39.79], [-4.39, 17.46, 39.47], [-1.05, 2.07, 38.48], [-6.34, 7.08, 38.16], [-3.58, 8.72, 37.57], [-2.28, 5.38, 37.09], [-7.16, 10.13, 36.83], [3.21, 8.74, 36.8], [-1.93, 8.17, 34.89], [-5.8, 6.65, 34.72], [-1.17, 2.1, 34.53], [-4.69, 17.53, 34.0], [-6.7, 9.86, 33.39], [-2.46, 5.46, 33.42], [-3.92, 8.83, 32.45], [2.82, 9.28, 31.69], [0.74, 1.65, 31.06], [-2.78, 16.65, 30.96], [-1.22, 7.29, 30.66], [-4.39, 6.18, 31.03], [1.51, 6.74, 53.53], [0.62, 10.05, 53.95], [-4.86, 14.8, 53.34], [-3.23, 11.23, 53.03], [-0.69, 12.91, 52.48], [1.06, 4.06, 52.04], [-2.62, 2.75, 51.08], [-5.49, 12.33, 50.94], [-2.74, 13.97, 50.26], [-1.45, 10.68, 49.72], [2.91, 6.07, 49.5], [1.66, 9.39, 49.37], [-1.23, 13.43, 47.47], [-4.9, 12.03, 47.45], [1.92, 12.11, 47.18], [0.88, 4.09, 46.71], [-5.72, 15.09, 46.12], [-1.65, 10.74, 45.8], [-2.99, 14.07, 44.81], [1.08, 9.72, 44.49], [1.5, 6.69, 43.9], [-6.56, 12.71, 43.42], [0.26, 12.78, 43.16], [-3.41, 11.38, 43.13], [3.05, 6.1, 41.14], [1.72, 9.38, 41.12], [-3.16, 14.14, 40.85], [-1.86, 10.8, 40.38], [0.9, 12.44, 39.79], [-6.73, 12.78, 39.47], [1.29, 6.75, 38.48], [-4.0, 11.76, 38.16], [-1.24, 13.4, 37.57], [0.06, 10.06, 37.09], [-4.82, 14.81, 36.83], [0.87, 4.06, 36.8], [0.29, 12.72, 34.82], [-3.27, 11.47, 34.84], [1.16, 6.8, 34.52], [-7.01, 12.88, 34.02], [-4.33, 14.5, 33.36], [-0.01, 10.04, 33.08], [-1.56, 13.35, 32.17], [0.2, 4.55, 31.81], [2.72, 6.3, 30.9], [-5.06, 12.09, 30.96], [-2.84, 2.98, 30.8], [-2.02, 10.61, 30.69]], "largest_force_eV_per_A": 0.063}, "notes_on_the_results": {"warnings": ["The joined cell has next to no gap in r²SCAN, so the offsets depend on how the states there are filled.", "The crystals have begun to react or mix, and the values include that. These atoms have lost at least half of their shortest bonds to their own crystal, and are bonded to the other: 1 Ca of Ca₄Sb₂O (from O to Sn)."]}, "run_times": ["structure search with the learned potential PET-MAD and D3 (222 atoms): 231 s on 16 vCPUs (AMD EPYC).", "r²SCAN+rVV10 potentials and edges of a bulk crystal in our DFT code, 2 runs (7 to 12 atoms): 9 to 11 s each on 16 vCPUs (AMD EPYC).", "HSE06 band edges of a bulk crystal in our DFT code, 2 runs (7 to 12 atoms): 9 to 14 s each on 16 vCPUs (AMD EPYC).", "r²SCAN+rVV10 relaxation of a slab in our DFT code, 3 runs (96 to 222 atoms): 81 to 1,729 s each on 16 vCPUs (AMD EPYC, Intel Xeon).", "r²SCAN+rVV10 single point of a slab in our DFT code, 3 runs (96 to 222 atoms): 60 to 487 s each on 16 vCPUs (AMD EPYC)."]}